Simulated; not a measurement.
{"formula": "Ba2PtP3", "space_group": "P2_1/c", "property": "Bader charges", "method": {"name": "r²SCAN+rVV10, with Bader's analysis of the density", "program": "our DFT code", "known_error": "In our tests on over 100 crystals, our DFT code's and VASP's mean charges of an element differed by 0.01 e in the median, and by about 0.3 e at most, in perchlorates, where our DFT code's match a calculation with all the electrons."}, "notes": ["Sites are numbered by element in the order of the structure's list, and are given only where an element's atoms differ by 0.05 e or more.", "A Bader charge is not an oxidation state: in a salt it's usually smaller, and in an alloy it also counts how the atoms share the space.", "Our own script averages the atoms' charges, and gives any maximum of the density on a bond between two like atoms of a non-metal or metalloid to those atoms.", "Electrons between the atoms, as in an electride, count as an atom's unless the density has a maximum there.", "The values leave out spin–orbit coupling."], "structure": {"cell": {"a": 6.476, "b": 7.157, "c": 12.878, "beta": 91.15}, "sites": [["Ba", "4e", 0.1202, 0.2459, 0.1631], ["Ba", "4e", 0.3314, 0.7481, 0.5601], ["Pt", "4e", 0.3843, 0.6031, 0.3067], ["P", "4e", 0.1862, 0.1064, 0.9036], ["P", "4e", 0.19, 0.0903, 0.404], ["P", "4e", 0.4064, 0.5752, 0.8036]], "relaxed_in": "r²SCAN+rVV10", "starting_structure": "a guess, made by putting other elements into another crystal's structure, and relaxing or resizing it with learned potentials"}, "values": {"mean_charges_e": {"Ba": 1.34, "Pt": -0.8, "P": -0.62}, "charges_of_unlike_sites_e": {"P1": -0.73, "P2": -0.72, "P3": -0.43}, "mean_basin_volumes_Å3": {"Ba": 26.1, "Pt": 25.8, "P": 23.8}}, "ground_state": {"method": "r²SCAN+rVV10", "program": "our DFT code", "energy_above_hull_meV_per_atom": 13, "magnetic_order": "none"}, "run_times": {"this_property": ["Our DFT code, r²SCAN+rVV10 single point with Bader charges (24 atoms, 144 k-points): 38 s on 16 vCPUs (AMD EPYC)."]}}